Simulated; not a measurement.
{"property": "cleavage with guests", "host": "MoSi2", "host_structure": "C11b", "plane": "(0 0 1)", "guest": "Ti on Mo sites", "coverage": "2.44 per nm², which is 1 in 4 of the plane's own cells", "series": ["The cleavage of C11b MoSi2 on (0 0 1), with guests on Mo sites, 1 in 4 cells", "The cleavage of C11b MoSi2 on (0 0 1), with Ti on Mo sites"], "definition": "The guests lie in an ordered sheet at the cut. The work of separation is the energy to part the crystal at a cut, per unit area, and so is the sum of the two new faces' energies. The rigid one moves the two sides apart with no atom relaxed, and the traction is its slope with the opening. The relaxed work's change for each guest is the guest's energy on the new face less that in the crystal, which is the segregation energy in Rice and Wang's theory of embrittlement. A negative one weakens the crystal. The number of guests is fixed, as in a fast fracture, and every cell is neutral. The relaxed work takes them from their lowest form in the crystal to their lowest on a face, and the rigid one parts the crystal as it has relaxed around them. The rigid values are those of one cut. The cut one layer further along, or one that leaves the guests on the other half, can be weaker. Other defects of the same atoms in the crystal, such as an interstitial guest beside a vacancy, weren't searched, and may be lower. The z axis is the plane's normal, so a slab's upper face is (0 0 1).", "method": "r²SCAN in VASP 6.6.1 (a patched build), on 36 sites that are 11.7 Å thick, in a cell of 6.40 × 6.40 Å, with about 12.5 Å of vacuum once they're apart. The learned potential PET-MAD ranked the plane's cuts, of which r²SCAN's lowest was taken, and searched the clean faces for a reconstruction in this cell. It then relaxed the guest from the faces' outermost Mo sites, and from each sort of Mo site in the crystal, in 22 relaxations. r²SCAN relaxed the lowest forms, and every value and structure here is DFT's. In the crystal the plane's lattice and the cell's lean were held, and its height relaxed on the coarser mesh, so the traction at no opening isn't quite zero. Moments were tried with the guest in the crystal and on a face. In the guest's relaxations, the host's own atoms were given moments only on a face whose clean form has some. Proposed forms in which a layer peels off were left out, since in a metastable crystal they begin another phase. So were clean faces on which the search's heat or hard shakes had put an atom on another element's site, or sunk one metal below another, which takes diffusion. The slab's middle, with 12 of its atoms, was held as in the crystal. The rest was relaxed on 16 k-points, and the energy is on 49 k-points, with Methfessel–Paxton smearing of 0.2 eV and, where its faces differ, a dipole correction. A relaxation had that only if the slab has a gap and its two vacuum levels differ by over 1 eV. The closed cell has the same points in the plane, and its cut was opened by lengthening its third vector, with fewer points along that as it opens, which can move the curve's tail by up to 3% of the work. All values are from plane waves to 600 eV and the PAW datasets Mo_sv_GW, Si and Ti_sv_GW. Stresses were corrected for the basis's Pulay stress. Moments, parallel on each face, were tried on any d elements among the atoms that lose bonds. A magnetic state is given if it's over 4 meV lower, so where moments are just setting in, a traction can be too high by a few per cent of the peak. PBEsol, RPBE and r²SCAN+rVV10 repeated the key energies, and the traction at r²SCAN's peak, as single points on its structures, strained to their own lattices, but for r²SCAN+rVV10, which is on r²SCAN's. The other functionals had the starting moments of r²SCAN's magnetic states, and tried no others. Bader's charges are from critic2. Neighbours are listed out to 3.14 Å, or to 1.22 times the nearest one's distance if that is more, and gaps are those on the k-mesh. There is no spin–orbit coupling, zero-point motion or temperature.", "known_errors": "Values of this sort haven't been checked against measurements. In a few tests, a finer k-mesh, a thicker slab or single points in a second code, our DFT code, moved a guest's change in the relaxed work by about 0.01 eV, or under 1% of its cell's work. A harder search of 9 random cases moved none by over 0.01 eV. Those forms are included, but a face, or a guest on a site, may have a lower one too. The changes in the rigid work and the traction depend far more on the guest's form, and on how it lies to the cut: with N in AlN, two equally low forms give the first as 0.0 and −1.0 eV. ", "change_in_the_relaxed_work_eV_per_guest": {"r2SCAN": -0.89, "PBEsol": -0.76, "RPBE": -0.78, "r2SCAN+rVV10": -0.9}, "agreement_on_that_change": "The methods agree on the sign. They span 0.14 eV, or 17% of their mean size.", "change_in_the_relaxed_work_percent": {"r2SCAN": -7.0, "PBEsol": -5.7, "RPBE": -6.9, "r2SCAN+rVV10": -6.5}, "change_in_the_rigid_work_eV_per_guest": {"r2SCAN": -0.5, "PBEsol": -0.43, "RPBE": -0.44, "r2SCAN+rVV10": -0.52}, "change_in_the_peak_traction_percent": {"r2SCAN": -4.4, "PBEsol": -4.3, "RPBE": -4.4, "r2SCAN+rVV10": -4.4}, "agreement_on_the_traction's_change": "The methods agree on the sign. They span 0.1 percentage points, or 2% of their mean size.", "relaxed_work_of_separation_J_per_m2": {"with_guests": {"r2SCAN": 4.58, "PBEsol": 4.97, "RPBE": 4.05, "r2SCAN+rVV10": 5.12}, "clean": {"r2SCAN": 4.93, "PBEsol": 5.27, "RPBE": 4.35, "r2SCAN+rVV10": 5.48}}, "peak_traction_GPa": {"with_guests": {"r2SCAN": 33.8, "PBEsol": 34.3, "RPBE": 30.8, "r2SCAN+rVV10": 34.7}, "clean": {"r2SCAN": 35.4, "PBEsol": 35.8, "RPBE": 32.2, "r2SCAN+rVV10": 36.3}}, "cut": {"bonds_broken_in_the_cell": "8 Mo–Si of 2.62 Å, 16 Si–Si of 2.63 Å", "outermost_atoms": "4 Si on both faces", "gap_between_its_atomic_planes_ang": 1.33}, "perfect_crystal_r2SCAN": {"space_group": "I4/mmm (139)", "conventional_cell_to_which_the_indices_refer": {"a_ang": 3.202, "c_ang": 7.817}, "atoms": [{"element": "Si", "neighbours_ang": "1 Si at 2.575, 4 Mo at 2.605, 1 Mo at 2.621, 4 Si at 2.628", "bader_charge_e": -0.05}, {"element": "Mo", "neighbours_ang": "8 Si at 2.605, 2 Si at 2.621", "bader_charge_e": 0.09}]}, "guest_in_the_crystal_r2SCAN": {"distance_from_the_cut's_middle_ang": 1.97, "neighbours_ang": "10 Si at 2.615", "bader_charge_e": 1.19, "expansion_along_the_normal_ang": 0.04, "starts_on_the_coarser_mesh": [{"start": "one of the search's", "ended": "as the one given"}], "structure": {"cell_ang": [[6.404, 0.0, 0.0], [0.0, 6.404, 0.0], [-1.601, -1.601, 11.766]], "atoms_ang": ["Si 0.000 0.000 0.677", "Mo 1.604 -1.598 1.969", "Si 0.001 -0.001 3.255", "Si 1.601 -1.601 4.587", "Mo 3.199 -3.199 5.876", "Si 1.602 -1.600 7.178", "Si 3.198 -3.198 8.507", "Si 3.198 -3.198 11.103", "Si 0.000 3.202 0.656", "Mo 1.604 1.598 1.968", "Si 0.000 3.202 3.246", "Si 1.602 1.600 4.589", "Mo 3.199 -0.003 5.875", "Si 1.601 1.601 7.166", "Si 3.198 -0.004 8.507", "Mo 4.803 -1.601 9.805", "Si 3.199 -0.003 11.104", "Si 3.201 -0.001 0.666", "Mo 4.800 -1.598 1.968", "Si 3.202 0.000 3.257", "Si 4.802 -1.600 4.589", "Mo 6.407 -3.199 5.874", "Si 4.803 -1.601 7.166", "Si 6.407 -3.199 8.506", "Mo 8.005 -4.803 9.805", "Si 6.408 -3.198 11.102", "Si 3.202 3.202 0.677", "Mo 4.800 1.598 1.970", "Si 3.201 3.203 3.255", "Si 4.803 1.601 4.598", "Mo 6.407 -0.003 5.876", "Si 4.803 1.601 7.188", "Si 6.408 -0.004 8.507", "Mo 8.005 -1.601 9.805", "Si 6.408 -0.004 11.103", "Ti 4.803 -4.803 9.805"]}}, "guest_on_a_face_r2SCAN": {"face": "upper", "height_over_the_host's_outermost_atom_ang": -0.93, "neighbours_ang": "4 Si at 2.547, 4 Si at 2.736, 1 Si at 2.883", "bader_charge_e": 1.25, "work_function_eV": {"upper_face": 4.4, "lower_face": 4.59}, "starts_on_the_coarser_mesh": [{"start": "one of the search's", "ended": "as the one given"}], "structure": {"cell_ang": [[6.404, 0.0, 0.0], [0.0, 6.404, 0.0], [0.0, 0.0, 22.9]], "atoms_ang": ["Si 0.000 0.001 6.352", "Mo 1.602 -1.602 7.571", "Si 0.003 -0.003 8.842", "Si 1.602 -1.602 10.159", "Mo 3.203 -3.203 11.446", "Si 1.602 -1.602 12.734", "Si 3.216 -3.215 14.055", "Si 3.129 -3.128 16.551", "Si 0.000 3.200 6.352", "Mo 1.602 1.600 7.577", "Si 0.003 3.204 8.842", "Si 1.602 1.600 10.159", "Mo 3.203 -0.001 11.446", "Si 1.602 1.600 12.734", "Si 3.216 0.012 14.055", "Mo 4.804 -1.602 15.287", "Si 3.129 -0.075 16.551", "Si 3.205 0.001 6.352", "Mo 4.804 -1.602 7.577", "Si 3.201 -0.003 8.842", "Si 4.804 -1.602 10.159", "Mo 6.405 -3.203 11.446", "Si 4.804 -1.602 12.734", "Si 6.393 -3.215 14.055", "Mo 8.006 -4.804 15.287", "Si 6.480 -3.128 16.551", "Si 3.205 3.200 6.352", "Mo 4.804 1.600 7.582", "Si 3.201 3.204 8.842", "Si 4.804 1.600 10.159", "Mo 6.405 -0.001 11.446", "Si 4.804 1.600 12.734", "Si 6.393 0.012 14.055", "Mo 8.006 -1.602 15.313", "Si 6.480 -0.075 16.551", "Ti 4.804 -4.804 15.616"]}}, "clean_slab_r2SCAN": {"work_function_eV": 4.6, "largest_move_from_the_crystal's_sites_ang": 0.11}, "rigid_opening_with_guests_r2SCAN": {"columns": ["opening_ang", "energy_J_per_m2", "traction_GPa"], "rows": ["0 | 0.0 | 0.05", "0.25 | 0.385 | 26.2", "0.45 | 0.99 | 32.9", "0.57 | 1.392 | 33.8", "0.65 | 1.661 | 33.5", "0.9 | 2.465 | 30.2", "1.4 | 3.685 | 17.9", "2.2 | 4.483 | 5.01", "apart | 4.844 | –"]}, "rigid_opening_clean_r2SCAN": {"columns": ["opening_ang", "energy_J_per_m2", "traction_GPa"], "rows": ["0 | 0.0 | 0.0", "0.25 | 0.401 | 27.4", "0.45 | 1.034 | 34.5", "0.58 | 1.489 | 35.4", "0.65 | 1.736 | 35.1", "0.9 | 2.577 | 31.8", "1.4 | 3.857 | 18.7", "2.2 | 4.687 | 5.09", "apart | 5.039 | –"]}, "run_times": ["r²SCAN relaxation of the crystal, in VASP (3 atoms): 440 s on 16 vCPUs (AMD EPYC).", "a search of cuts and their faces on the learned potential PET-MAD (9 atoms): 59 s on 16 vCPUs (Intel Xeon).", "r²SCAN relaxation of a slab, in VASP (9 atoms): 159 s on 16 vCPUs (Intel Xeon).", "r²SCAN trial of moments, in VASP (9 atoms): 284 s on 16 vCPUs (AMD EPYC).", "r²SCAN relaxation of a slab, from a shake, in VASP (9 atoms): 330 s on 16 vCPUs (AMD EPYC).", "a search of faces in a wider cell on the learned potential PET-MAD (36 atoms): 459 s on 16 vCPUs (AMD EPYC).", "r²SCAN relaxation of a slab, in VASP, 2 runs (36 atoms): 299 to 981 s each on 32 vCPUs (AMD EPYC).", "r²SCAN trial of moments, in VASP, 3 runs (36 atoms): 539 to 1,728 s each on 32 vCPUs (AMD EPYC).", "r²SCAN relaxation of a slab, from a shake, in VASP (36 atoms): 1,895 s on 32 vCPUs (AMD EPYC).", "a search of a guest's sites on the learned potential PET-MAD (36 atoms): 65 s on 16 vCPUs (Intel Xeon).", "r²SCAN single point of the closed cell, in VASP, 3 runs (36 atoms): 225 to 727 s each on 32 vCPUs (AMD EPYC, Intel Xeon).", "r²SCAN single point of a slab, in VASP, 4 runs (36 atoms): 482 to 3,323 s each on 32 vCPUs (AMD EPYC, Intel Xeon).", "r²SCAN single point of a partly opened cut, in VASP, 14 runs (36 atoms): 531 to 1,019 s each on 32 vCPUs (AMD EPYC, Intel Xeon).", "PBEsol relaxation of the crystal, in VASP (3 atoms): 74 s on 16 vCPUs (AMD EPYC).", "PBEsol single point of the closed cell, in VASP, 2 runs (36 atoms): 348 to 558 s each on 32 vCPUs (AMD EPYC).", "PBEsol single point of a slab, in VASP, 4 runs (36 atoms): 273 to 460 s each on 32 vCPUs (AMD EPYC, Intel Xeon).", "PBEsol single point of a partly opened cut, in VASP, 2 runs (36 atoms): 374 to 589 s each on 32 vCPUs (AMD EPYC).", "RPBE relaxation of the crystal, in VASP (3 atoms): 117 s on 16 vCPUs (AMD EPYC).", "RPBE single point of the closed cell, in VASP, 2 runs (36 atoms): 337 to 573 s each on 32 vCPUs (AMD EPYC).", "RPBE single point of a slab, in VASP, 4 runs (36 atoms): 374 to 747 s each on 32 vCPUs (AMD EPYC).", "RPBE single point of a partly opened cut, in VASP, 2 runs (36 atoms): 376 to 705 s each on 32 vCPUs (AMD EPYC, Intel Xeon).", "r²SCAN+rVV10 single point of the closed cell, in VASP, 2 runs (36 atoms): 371 to 756 s each on 32 vCPUs (AMD EPYC).", "r²SCAN+rVV10 single point of a slab, in VASP, 4 runs (36 atoms): 496 to 1,018 s each on 32 vCPUs (AMD EPYC).", "r²SCAN+rVV10 single point of a partly opened cut, in VASP, 2 runs (36 atoms): 819 to 942 s each on 32 vCPUs (AMD EPYC).", "r²SCAN relaxation of the crystal with its guest, in VASP (36 atoms): 728 s on 32 vCPUs (Intel Xeon)."]}